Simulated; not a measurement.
{"series": "Diffusion of Ta along the Σ3 (112)[1-10] symmetric tilt boundary of metals", "what_changes": "the host", "about": "These values are gathered from the members' own records, and the series may have further members that aren't given here. A pair of members is compared in the methods that have both. The methods disagree on it if two put it in opposite orders, each by more than any stated margin, and it's otherwise too close to tell if one is within that margin. Signs are counted likewise. A percentage is null where the mean size is within the margin. Agreement between methods doesn't show that they're right.", "quantities": [{"quantity": "activation energy in the easiest direction, in eV", "methods_and_checks": ["r²SCAN forms and saddles in the DFT code, from a learned potential's search, with the other methods as single points on those structures, scaled to their own lattices. They're at 0 K, with one defect in a small periodic cell. Each activation energy counts from the lowest state in its own cell, so a boundary that binds the mover can have a higher one than the crystal and still carry more. H, B, C, N and O were made to travel only as interstitials. This sort missed its lab check, of activation energies in metals. Differences between guests in one metal were off by 0.41 eV, or 148% of their measured size. Differences between metals' self-diffusion were off by 0.50 eV, or 54% of their measured size. Most guests' measurements are of the triple product, which includes segregation, and were compared with the route's top over the guest in the perfect crystal. The median of three of our higher-energy boundaries stood for a polycrystal. Each was taken in its easiest direction, though a real polycrystal needs the harder ones too."], "members": [{"member": "Cu (fcc)", "note": "For Ta in place of Cu, with one Cu vacancy, at the boundary: in this narrow cell it can travel through its periodic image, by a closed row of displaced atoms or by leaving a part of itself behind, which is no lone defect's route. Such forms, and the hops whose proposed paths do so, were set aside. For Ta as an interstitial, or on a site beside an interstitial Cu atom, at the boundary: in its lowest form the two sides have sheared by 0.6 Å, which one defect couldn't do to a wide boundary, so its energy depends on the cell's coverage.", "r²SCAN": 1.35, "PBEsol": 1.46, "RPBE": 1.26}, {"member": "Mo (bcc)", "r²SCAN": 4.04, "PBEsol": 3.87, "RPBE": 3.62}, {"member": "Rh (fcc)", "r²SCAN": 2.65, "PBEsol": 2.85, "RPBE": 2.44}, {"member": "W (bcc)", "r²SCAN": 4.85, "PBEsol": 4.6, "RPBE": 4.35}, {"member": "Ir (fcc)", "r²SCAN": 3.34, "PBEsol": 3.5, "RPBE": 3.05}], "agreement": {"margin": 0.05, "all methods": {"on_each_member's_sign": {"agree": 5, "disagree": 0}, "on_each_pair's_order": {"agree": 10, "disagree": 0}}, "PBEsol against r²SCAN": {"on_each_member's_sign": {"agree": 5, "disagree": 0}, "on_each_pair's_order": {"agree": 10, "disagree": 0}, "mean_difference": 0.01, "mean_absolute_difference_as_percent_of_the_mean_size": 5.5, "mean_absolute_difference_in_changes_between_members_as_percent_of_their_mean_size": 14.7}, "RPBE against r²SCAN": {"on_each_member's_sign": {"agree": 5, "disagree": 0}, "on_each_pair's_order": {"agree": 10, "disagree": 0}, "mean_difference": -0.302, "mean_absolute_difference_as_percent_of_the_mean_size": 9.3, "mean_absolute_difference_in_changes_between_members_as_percent_of_their_mean_size": 12.3}}}, {"quantity": "segregation energy of the lowest state, in eV (negative where it's bound)", "methods_and_checks": ["r²SCAN forms and saddles in the DFT code, from a learned potential's search, with the other methods as single points on those structures, scaled to their own lattices. They're at 0 K, with one defect in a small periodic cell. Each activation energy counts from the lowest state in its own cell, so a boundary that binds the mover can have a higher one than the crystal and still carry more. H, B, C, N and O were made to travel only as interstitials. This sort missed its lab check, of activation energies in metals. Differences between guests in one metal were off by 0.41 eV, or 148% of their measured size. Differences between metals' self-diffusion were off by 0.50 eV, or 54% of their measured size. Most guests' measurements are of the triple product, which includes segregation, and were compared with the route's top over the guest in the perfect crystal. The median of three of our higher-energy boundaries stood for a polycrystal. Each was taken in its easiest direction, though a real polycrystal needs the harder ones too."], "members": [{"member": "Cu (fcc)", "note": "For Ta in place of Cu, with one Cu vacancy, at the boundary: in this narrow cell it can travel through its periodic image, by a closed row of displaced atoms or by leaving a part of itself behind, which is no lone defect's route. Such forms, and the hops whose proposed paths do so, were set aside. For Ta as an interstitial, or on a site beside an interstitial Cu atom, at the boundary: in its lowest form the two sides have sheared by 0.6 Å, which one defect couldn't do to a wide boundary, so its energy depends on the cell's coverage.", "r²SCAN": -0.29, "PBEsol": -0.3, "RPBE": -0.23}, {"member": "Mo (bcc)", "r²SCAN": 0.03, "PBEsol": 0.04, "RPBE": 0.03}, {"member": "Rh (fcc)", "r²SCAN": -0.1, "PBEsol": -0.11, "RPBE": -0.09}, {"member": "W (bcc)", "r²SCAN": 0.02, "PBEsol": 0.05, "RPBE": 0.03}, {"member": "Ir (fcc)", "r²SCAN": -0.1, "PBEsol": -0.1, "RPBE": -0.09}], "agreement": {"margin": 0.05, "all methods": {"on_each_member's_sign": {"agree": 3, "disagree": 0, "too_close_to_tell": 2}, "on_each_pair's_order": {"agree": 8, "disagree": 0, "too_close_to_tell": 2}}, "PBEsol against r²SCAN": {"on_each_member's_sign": {"agree": 3, "disagree": 0, "too_close_to_tell": 2}, "on_each_pair's_order": {"agree": 8, "disagree": 0, "too_close_to_tell": 2}, "mean_difference": 0.004, "mean_absolute_difference_as_percent_of_the_mean_size": 11.1, "mean_absolute_difference_in_changes_between_members_as_percent_of_their_mean_size": 13.2}, "RPBE against r²SCAN": {"on_each_member's_sign": {"agree": 3, "disagree": 0, "too_close_to_tell": 2}, "on_each_pair's_order": {"agree": 8, "disagree": 0, "too_close_to_tell": 2}, "mean_difference": 0.018, "mean_absolute_difference_as_percent_of_the_mean_size": 16.7, "mean_absolute_difference_in_changes_between_members_as_percent_of_their_mean_size": 15.8}}}, {"quantity": "activation energy in the easiest direction less the perfect crystal's, in eV", "methods_and_checks": ["r²SCAN forms and saddles in the DFT code, from a learned potential's search, with the other methods as single points on those structures, scaled to their own lattices. They're at 0 K, with one defect in a small periodic cell. Each activation energy counts from the lowest state in its own cell, so a boundary that binds the mover can have a higher one than the crystal and still carry more. H, B, C, N and O were made to travel only as interstitials. This sort missed its lab check, of activation energies in metals. Differences between guests in one metal were off by 0.41 eV, or 148% of their measured size. Differences between metals' self-diffusion were off by 0.50 eV, or 54% of their measured size. Most guests' measurements are of the triple product, which includes segregation, and were compared with the route's top over the guest in the perfect crystal. The median of three of our higher-energy boundaries stood for a polycrystal. Each was taken in its easiest direction, though a real polycrystal needs the harder ones too."], "members": [{"member": "Cu (fcc)", "note": "For Ta in place of Cu, with one Cu vacancy, at the boundary: in this narrow cell it can travel through its periodic image, by a closed row of displaced atoms or by leaving a part of itself behind, which is no lone defect's route. Such forms, and the hops whose proposed paths do so, were set aside. For Ta as an interstitial, or on a site beside an interstitial Cu atom, at the boundary: in its lowest form the two sides have sheared by 0.6 Å, which one defect couldn't do to a wide boundary, so its energy depends on the cell's coverage.", "r²SCAN": -0.53, "PBEsol": -0.51, "RPBE": -0.5}, {"member": "Mo (bcc)", "r²SCAN": -0.44, "PBEsol": -0.42, "RPBE": -0.4}, {"member": "Rh (fcc)", "r²SCAN": -1.07, "PBEsol": -1.2, "RPBE": -1.01}, {"member": "W (bcc)", "r²SCAN": -0.63, "PBEsol": -0.57, "RPBE": -0.53}, {"member": "Ir (fcc)", "r²SCAN": -1.04, "PBEsol": -1.24, "RPBE": -1.06}], "agreement": {"margin": 0.05, "all methods": {"on_each_member's_sign": {"agree": 5, "disagree": 0}, "on_each_pair's_order": {"agree": 8, "disagree": 0, "too_close_to_tell": 2}}, "PBEsol against r²SCAN": {"on_each_member's_sign": {"agree": 5, "disagree": 0}, "on_each_pair's_order": {"agree": 9, "disagree": 0, "too_close_to_tell": 1}, "mean_difference": -0.046, "mean_absolute_difference_as_percent_of_the_mean_size": 11.6, "mean_absolute_difference_in_changes_between_members_as_percent_of_their_mean_size": 37.9}, "RPBE against r²SCAN": {"on_each_member's_sign": {"agree": 5, "disagree": 0}, "on_each_pair's_order": {"agree": 8, "disagree": 0, "too_close_to_tell": 2}, "mean_difference": 0.042, "mean_absolute_difference_as_percent_of_the_mean_size": 6.7, "mean_absolute_difference_in_changes_between_members_as_percent_of_their_mean_size": 15.3}}}, {"quantity": "activation energy of that mover's dilute flux in the easiest direction less the perfect crystal's, in eV (with the segregation energy counted)", "methods_and_checks": ["r²SCAN forms and saddles in the DFT code, from a learned potential's search, with the other methods as single points on those structures, scaled to their own lattices. They're at 0 K, with one defect in a small periodic cell. Each activation energy counts from the lowest state in its own cell, so a boundary that binds the mover can have a higher one than the crystal and still carry more. H, B, C, N and O were made to travel only as interstitials. This sort missed its lab check, of activation energies in metals. Differences between guests in one metal were off by 0.41 eV, or 148% of their measured size. Differences between metals' self-diffusion were off by 0.50 eV, or 54% of their measured size. Most guests' measurements are of the triple product, which includes segregation, and were compared with the route's top over the guest in the perfect crystal. The median of three of our higher-energy boundaries stood for a polycrystal. Each was taken in its easiest direction, though a real polycrystal needs the harder ones too."], "members": [{"member": "Cu (fcc)", "note": "For Ta in place of Cu, with one Cu vacancy, at the boundary: in this narrow cell it can travel through its periodic image, by a closed row of displaced atoms or by leaving a part of itself behind, which is no lone defect's route. Such forms, and the hops whose proposed paths do so, were set aside. For Ta as an interstitial, or on a site beside an interstitial Cu atom, at the boundary: in its lowest form the two sides have sheared by 0.6 Å, which one defect couldn't do to a wide boundary, so its energy depends on the cell's coverage.", "r²SCAN": -0.82, "PBEsol": -0.82, "RPBE": -0.73}, {"member": "Mo (bcc)", "r²SCAN": -0.41, "PBEsol": -0.38, "RPBE": -0.36}, {"member": "Rh (fcc)", "r²SCAN": -1.17, "PBEsol": -1.31, "RPBE": -1.1}, {"member": "W (bcc)", "r²SCAN": -0.61, "PBEsol": -0.52, "RPBE": -0.5}, {"member": "Ir (fcc)", "r²SCAN": -1.13, "PBEsol": -1.33, "RPBE": -1.15}], "agreement": {"margin": 0.05, "all methods": {"on_each_member's_sign": {"agree": 5, "disagree": 0}, "on_each_pair's_order": {"agree": 9, "disagree": 0, "too_close_to_tell": 1}}, "PBEsol against r²SCAN": {"on_each_member's_sign": {"agree": 5, "disagree": 0}, "on_each_pair's_order": {"agree": 9, "disagree": 0, "too_close_to_tell": 1}, "mean_difference": -0.044, "mean_absolute_difference_as_percent_of_the_mean_size": 11.1, "mean_absolute_difference_in_changes_between_members_as_percent_of_their_mean_size": 36.8}, "RPBE against r²SCAN": {"on_each_member's_sign": {"agree": 5, "disagree": 0}, "on_each_pair's_order": {"agree": 9, "disagree": 0, "too_close_to_tell": 1}, "mean_difference": 0.06, "mean_absolute_difference_as_percent_of_the_mean_size": 8.2, "mean_absolute_difference_in_changes_between_members_as_percent_of_their_mean_size": 14.7}}}]}